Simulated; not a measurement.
{"material": "amorphous Si₇₁Al₂₁Mg₈ oxide", "family": "silicate, aluminate and oxynitride glasses", "design": {"Al": 21, "Mg": 8, "Sr": 0, "La": 0, "Y": 0, "Sc": 0, "Ta": 0, "Ti": 0, "nitrogen": 0}, "nominal_atomic_percent": {"Si": 25.22, "Al": 7.46, "Mg": 2.84, "O": 64.48}, "method": "One small cell of this glass, which a learned potential quenched from the melt. r²SCAN in the DFT code relaxed the atoms without spin, in a cell whose volume the potential had set, and HSE06 was run on the result. A gap lies between a cell's highest filled and lowest empty levels at Γ, so tail and defect states count. The formation energy is from the elements' crystals and O₂ and N₂ molecules, with no correction. The quench is many orders of magnitude faster than any real melt's, and the glass has no hydrogen or pores, so a deposited film may be denser or lighter. This composition may crystallise or unmix when it is really melted.", "check_against_measurements": "None of these values has been checked against measurements.", "atoms_in_the_cell": {"Al": 6, "Mg": 2, "O": 51, "Si": 20}, "shows_crystalline_order": false, "formation_energy_ev_per_atom": -2.945, "r2scan_gap_ev": 4.3, "hse06_gap_ev": 5.398, "relaxation": {"converged": true, "steps": 7, "energy_change_ev": -0.098, "largest_force_left_ev_per_angstrom": 0.019}, "structure_from_the_learned_potential": {"cubic_cell_side_angstrom": 10.437, "positions_angstrom": {"Al": [[0.087, 3.72, 7.678], [2.568, 0.838, 4.119], [7.64, 7.179, 1.916], [6.999, 3.079, 4.339], [7.955, 0.575, 3.744], [9.836, 5.218, 0.835]], "Mg": [[6.506, 8.015, 4.939], [1.053, 2.923, 5.154]], "O": [[7.873, 1.533, 7.968], [8.218, 4.23, 4.003], [9.223, 6.507, 5.117], [2.999, 9.785, 7.528], [0.323, 6.559, 0.121], [7.207, 6.797, 3.627], [0.418, 4.005, 1.608], [0.062, 8.465, 3.082], [5.608, 6.388, 6.169], [3.506, 1.911, 7.721], [1.711, 2.196, 3.301], [8.894, 10.177, 6.398], [6.548, 6.053, 8.694], [6.56, 9.87, 4.02], [7.02, 8.21, 6.954], [4.604, 7.818, 8.183], [1.776, 3.733, 7.108], [4.423, 4.35, 7.288], [8.237, 9.51, 8.853], [3.121, 3.608, 1.542], [2.222, 8.215, 9.469], [9.962, 2.401, 6.553], [4.382, 9.843, 9.799], [8.241, 8.739, 1.633], [7.907, 1.71, 5.183], [9.618, 7.813, 7.306], [6.464, 6.687, 0.803], [4.509, 1.94, 0.123], [1.364, 1.757, 0.68], [9.678, 5.16, 7.342], [1.932, 1.109, 5.789], [0.194, 9.225, 0.605], [9.407, 1.055, 10.085], [6.732, 0.683, 10.226], [2.179, 7.122, 3.976], [5.154, 0.005, 1.782], [1.158, 0.959, 8.505], [1.245, 6.57, 6.281], [9.08, 6.058, 2.305], [9.316, 0.313, 2.757], [4.294, 1.009, 4.135], [5.7, 3.912, 5.043], [5.496, 4.365, 0.138], [2.3, 9.715, 3.52], [3.144, 3.904, 9.436], [0.939, 4.705, 4.49], [3.442, 5.317, 5.111], [2.179, 7.892, 1.564], [6.653, 1.755, 3.123], [8.234, 4.907, 0.047], [0.099, 3.241, 9.315]], "Si": [[8.487, 8.919, 7.395], [4.116, 3.497, 0.246], [1.699, 8.326, 3.054], [3.191, 3.498, 7.879], [8.542, 5.778, 3.852], [8.058, 0.62, 9.342], [1.915, 5.871, 4.937], [9.686, 9.356, 1.964], [1.611, 2.954, 1.808], [5.504, 0.515, 3.255], [2.348, 0.82, 7.361], [1.182, 7.911, 0.273], [4.803, 4.946, 5.844], [0.429, 1.738, 9.786], [10.081, 6.462, 6.52], [8.705, 1.379, 6.584], [5.184, 0.499, 0.232], [3.525, 8.898, 8.789], [5.924, 7.087, 7.65], [6.719, 5.442, 10.247]]}}, "structure_relaxed_by_dft": {"cubic_cell_side_angstrom": 10.437, "positions_angstrom": {"Al": [[0.088, 3.721, 7.672], [2.559, 0.821, 4.098], [7.627, 7.194, 1.926], [7.003, 3.092, 4.347], [7.947, 0.558, 3.763], [9.836, 5.223, 0.824]], "Mg": [[6.455, 7.994, 4.931], [1.058, 2.937, 5.124]], "O": [[7.927, 1.518, 7.982], [8.226, 4.228, 4.002], [9.235, 6.511, 5.089], [2.991, 9.784, 7.51], [0.3, 6.577, 0.108], [7.182, 6.783, 3.635], [0.436, 4.024, 1.597], [0.113, 8.432, 3.118], [5.57, 6.408, 6.179], [3.504, 1.903, 7.699], [1.706, 2.192, 3.288], [8.862, 10.161, 6.359], [6.556, 6.081, 8.692], [6.523, 9.875, 4.023], [6.993, 8.228, 6.937], [4.587, 7.84, 8.205], [1.776, 3.729, 7.097], [4.437, 4.341, 7.315], [8.271, 9.494, 8.841], [3.141, 3.599, 1.543], [2.188, 8.25, 9.47], [9.963, 2.403, 6.522], [4.348, 9.873, 9.796], [8.243, 8.762, 1.741], [7.892, 1.708, 5.201], [9.598, 7.79, 7.296], [6.465, 6.713, 0.794], [4.558, 1.965, 0.114], [1.375, 1.77, 0.66], [9.67, 5.146, 7.305], [1.919, 1.098, 5.772], [0.193, 9.218, 0.673], [9.419, 1.036, 10.119], [6.743, 0.638, 10.212], [2.25, 7.115, 3.989], [5.158, 0.011, 1.775], [1.144, 0.97, 8.482], [1.243, 6.577, 6.27], [9.048, 6.064, 2.293], [9.365, 0.296, 2.856], [4.29, 1.054, 4.127], [5.711, 3.928, 5.056], [5.484, 4.4, 0.119], [2.375, 9.694, 3.479], [3.119, 3.872, 9.437], [0.939, 4.715, 4.478], [3.426, 5.268, 5.137], [2.188, 7.848, 1.56], [6.664, 1.757, 3.131], [8.229, 4.916, 0.031], [0.061, 3.23, 9.302]], "Si": [[8.482, 8.906, 7.374], [4.116, 3.516, 0.236], [1.745, 8.298, 3.054], [3.184, 3.487, 7.878], [8.534, 5.78, 3.837], [8.084, 0.596, 9.348], [1.919, 5.866, 4.94], [9.713, 9.337, 2.042], [1.62, 2.963, 1.797], [5.488, 0.546, 3.249], [2.338, 0.821, 7.348], [1.174, 7.915, 0.293], [4.793, 4.939, 5.864], [0.429, 1.741, 9.78], [10.082, 6.448, 6.494], [8.725, 1.371, 6.583], [5.188, 0.506, 0.222], [3.494, 8.92, 8.797], [5.902, 7.101, 7.661], [6.722, 5.463, 10.252]]}}, "run_times": ["a learned potential's quench at 7 K/ps in LAMMPS, 4 melts to a run, 4 runs (400 to 402 atoms): 2,792 to 2,838 s each on 4 vCPUs (AMD EPYC).", "a learned potential's quench of 6 small cells in LAMMPS (79 atoms): 163 s on 4 vCPUs (AMD EPYC).", "r²SCAN relaxation, 6 runs (79 to 81 atoms): 22 to 120 s each on 16 vCPUs (Intel Xeon).", "r²SCAN single point, 6 runs (79 to 81 atoms): 6 to 14 s each on 16 vCPUs (Intel Xeon).", "HSE06 single point, 6 runs (79 to 81 atoms): 13 to 42 s each on 16 vCPUs (Intel Xeon)."]}